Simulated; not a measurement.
{"formula": "Ba7Ag(BO3)6", "space_group": "P-1", "property": "effective masses", "method": {"name": "r²SCAN without spin–orbit coupling or phonons, as the bare bands' conductivity masses, averaged over each edge's carriers at 300 K", "program": "The DFT code and BoltzTraP2 26.3.1", "known_error": "We have no test on magnets or on bands as narrow as its electrons' and holes', whose masses depend strongly on the functional, and whose real carriers often hop as small polarons."}, "notes": ["A carrier's mass is the harmonic mean over directions.", "The distance to the next band is the least at one k-point, among the states within 0.1 eV of the edge.", "A density-of-states mass is that of one band with both spins which would hold as many carriers.", "The moments are held in their order, which a real crystal may have lost at 300 K. Another order, even of nearly the same energy, can halve or double a heavy mass.", "Values are capped at 50 mₑ. A heavier mass is only rough, and the interpolation's noise can make it far too light.", "Coordinates of k are in the reciprocal axes of the conventional cell.", "The remaining notes are on the crystal's structure and ground state.", "r²SCAN can choose the wrong magnetic order, or give one to a crystal that really has none."], "caution": "Some of these results are doubtful; see the notes after them.", "values": {"electron_mass_mₑ": 8.1, "electron_masses_by_direction_mₑ": {"at 3° from [101]": 3.5, "at 14° from [011]": 16, "at 5° from [110]": 36}, "electron_density_of_states_mass_mₑ": 5.5, "effective_density_of_conduction_states_at_300_K_per_cm3": 3.3e+20, "conduction_bottom_at": "near k = (0.12, 0.28, −0.16)", "distance_to_the_next_conduction_band_of_its_spin_eV": 0.52, "distance_to_the_conduction_bottom_of_the_other_spin_eV": 0.52, "hole_mass_mₑ": 4.7, "hole_masses_by_direction_mₑ": {"at 3° from [101]": 1.7, "at 10° from [1−1−1]": 28, "at 10° from [110]": "over 50"}, "hole_density_of_states_mass_mₑ": 5.6, "effective_density_of_valence_states_at_300_K_per_cm3": 3.3e+20, "valence_top_at": "zone-boundary point k = (0.5, −0.5, 0.5)", "distance_to_the_next_valence_band_of_its_spin_eV": 0.14, "distance_to_the_valence_top_of_the_other_spin_eV": 0.2}, "structure": {"cell": {"a": 8.102, "b": 8.13, "c": 8.47, "alpha": 106.38, "beta": 105.25, "gamma": 105.46}, "sites": [["Ag", "1a", 0, 0, 0], ["Ba", "1h", 0.5, 0.5, 0.5], ["Ba", "2i", 0.1569, 0.7754, 0.6682], ["Ba", "2i", 0.2338, 0.3409, 0.8431], ["Ba", "2i", 0.3282, 0.8418, 0.2296], ["B", "2i", 0.1198, 0.4371, 0.1904], ["B", "2i", 0.1933, 0.1127, 0.4607], ["B", "2i", 0.4373, 0.1906, 0.1085], ["O", "2i", 0.0147, 0.7389, 0.9265], ["O", "2i", 0.0562, 0.5484, 0.2925], ["O", "2i", 0.0694, 0.9767, 0.3009], ["O", "2i", 0.1942, 0.2885, 0.5082], ["O", "2i", 0.258, 0.0793, 0.9816], ["O", "2i", 0.2933, 0.4922, 0.19], ["O", "2i", 0.3107, 0.0626, 0.5702], ["O", "2i", 0.4476, 0.7167, 0.9565], ["O", "2i", 0.4905, 0.1916, 0.275]], "relaxed_in": "r²SCAN", "starting_structure": "a guess, made by putting other elements into another crystal's structure, and relaxing or resizing it with learned potentials"}, "ground_state": {"method": "r²SCAN", "program": "dft", "energy_above_hull_meV_per_atom": 12, "magnetic_order": "ferromagnetic", "kind_of_order_is_decided_in_this_method": false}, "notes_on_the_results": {"notes": ["Holes, whose edge lies at the zone-boundary point k = (0.5, −0.5, 0.5): 1.71 mₑ at 3° from [101], 27.5 at 10° from [1−1−1] and 72 at 10° from [110], with a harmonic mean of 4.72. Their density-of-states mass, that of one band with both spins which would hold as many carriers as all their valleys do, is 5.57 mₑ. At the edge's own wavevector, the next band of its spin lies 0.27 eV lower. Among the states within 0.1 eV of the edge, that vertical distance falls to about 0.14 eV. The other spin's edge lies about 0.20 eV lower.", "The gap of these bands, 0.16 eV, is well under HSE06's, 0.37, so their edges may be other states than the real ones, or have other shapes.", "The remaining notes are on the crystal's structure and ground state.", "The crystal's relaxation began in space group R-3 with 32 atoms in the primitive cell, and didn't keep that symmetry.", "The magnetic order is undecided, since the lowest states are too close to rank with confidence.", "In r²SCAN, a gap as narrow as this crystal's is often half the real one, or less."]}, "run_times": {"this_property": ["r²SCAN single point with band energies, 6 runs (32 atoms, 96 k-points, spin-polarised): from 48 s (bands at 1 k-point) to 3.6 min (bands at 302 k-points) on 16 vCPUs (AMD EPYC), summing to 14 min.", "BoltzTraP2, band interpolation and Boltzmann transport (32 atoms, 10 bands, 505 irreducible k-points): 6 s on 4 vCPUs (Intel Xeon).", "Together these used 3.7 vCPU-hours."]}}